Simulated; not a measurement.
{"formula": "Fr2In2As2O", "space_group": "C2/m", "property": "band gap", "method": {"name": "HSE06, without phonons or spin–orbit coupling, but for the values that name the coupling", "program": "dft", "known_error": "In our tests on 150 semiconductors to which it gave 1 to 4 eV, HSE06 missed the measured gap by 0.3 eV on average, and was up to about 1 eV too narrow in ionic ones."}, "notes": ["The change that spin–orbit coupling makes to the gap is from HSE06 made self-consistent with it.", "In our tests on 16 gaps under 4 eV, HSE06 with the coupling was 0.2 eV narrower than measured on average, and it can be 1 eV narrower in an ionic crystal.", "The remaining notes are on the crystal's structure and ground state.", "Nearly all the compounds of Fr from which the hull is built are copies of like elements' compounds, so a missing competing phase is likelier than usual."], "structure": {"cell": {"a": 13.216, "b": 4.348, "c": 8.643, "beta": 121.44}, "sites": [["Fr", "4i", 0.4389, 0, 0.6759], ["In", "4i", 0.1747, 0, 0.0605], ["As", "4i", 0.198, 0, 0.7635], ["O", "2a", 0, 0, 0]], "relaxed_in": "r²SCAN+rVV10", "starting_structure": "a guess, made by putting other elements into another crystal's structure, with its cell estimated from like compounds, by learned potentials and a fit to DFT's volumes"}, "values": {"band_gap_eV": 1.47, "gap_type": "direct", "valence_top_at": "Γ", "conduction_bottom_at": "Γ", "least_direct_gap_eV": 1.47, "band_gap_with_spin_orbit_eV": 1.35, "least_direct_gap_with_spin_orbit_eV": 1.35}, "ground_state": {"method": "r²SCAN+rVV10", "program": "dft", "energy_above_hull_meV_per_atom": 0, "band_gap_eV": 1.17, "band_gap_with_spin_orbit_eV": 1.07, "magnetic_order": "none"}, "run_times": {"this_property": ["HSE06 single point with band energies (7 atoms, 72 k-points, bands at 4 k-points): 31 s on 16 vCPUs (Intel Xeon).", "HSE06 single point (7 atoms, 24 k-points): 9 s on 16 vCPUs (Intel Xeon).", "HSE06+SOC single point (7 atoms, 24 k-points): 2.5 min on 32 vCPUs (Intel Xeon).", "Together these used 91 vCPU-minutes."]}}